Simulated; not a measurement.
{"property": "nucleation of a metal on a surface: a small cluster, flat against heaped", "metal": "In", "atoms": 4, "substrate": "bare α-Al₂O₃(0001)", "series": ["In clusters on bare α-Al₂O₃(0001), by the number of atoms", "Clusters of 4 atoms on bare α-Al₂O₃(0001), by the metal", "Clusters of 4 In atoms, by the substrate"], "slab": "The slab was cut from the bulk crystal, with 4 Al–O₃–Al layers, of which the lowest is held. Its back is bare and relaxed. Its cell has 140 atoms.", "method": "Plane-wave PAW DFT, with a dipole correction, a 2×2 k-mesh and 0.03 eV of Gaussian smearing, from which the energies are extrapolated to none. r²SCAN+rVV10 (cutoff 570 eV) chose the structures. PBEsol (510 eV) and rev-vdW-DF2 (510 eV) relaxed those again wherever they give a value, with no wider search. All are on r²SCAN+rVV10's lattice. HSE06+D3(BJ) (510 eV) gives single points on r²SCAN+rVV10's structures. In the DFT code each final energy had a search for lower electronic states with collinear spins, which doesn't try every magnetic order. There is no spin–orbit, zero-point or thermal term, and no vibrations were calculated. The free atom is in each method's lowest state, which needn't be the real atom's.", "search": "The learned potentials PET-MAD-S v1.6.0 and PET-OMat-S v1.0.0 (with D3) and a third one relaxed 490 random, grown and altered starts, and any that split or came within 4.3 Å of its periodic image was dropped. r²SCAN+rVV10 at 450 eV on a 1×1 k-mesh shifted off Γ began to relax 19 of their low structures, and went on with 8, of which 3 had the full settings. A potential also chose some of the relaxations' steps, but every structure here ends on DFT's own forces (at most 0.06 eV/Å, or 0.08 in the other relaxed methods).", "definitions": "A cluster is heaped if an atom sits on top of others, or stands over 1.2 Å above one and clearly further from the slab, so an upright one counts. Any other is called flat, and can be tilted, puckered or even three-dimensional. Either may be a saddle. One under which a bond of the slab has parted counts apart, as reacted. Reactions, alloying and defects weren't searched for. But for their difference, the energies are of the lower of flat and heaped, and a positive binding is a gain.", "known_errors": "This method missed our own marks against measurements. In r²SCAN+rVV10, dimers' binding on metals had a median error of 47% (0.09 eV; always guessing the measured median gives 34%), too strong in 6 of 14, with the right sign in 10 of 11 changes over 0.1 eV. Lone atoms' binding, nearly all on metals, had a median error of 26% (0.53 eV; always guessing the measured median gives 15%), too strong in 21 of 26, with the right sign in 48 of 62 changes over 0.1 eV. Whether the flat cluster of six is the lower gave the observed wetting in 50 of 59 pairs, and wrongly said 'wets' in 9 and 'does not wet' in 0, while guessing that metals alone are wetted gets 50. No nitride, silica or passivated face was among these. A search of twice the effort from another seed, on 25 random pairs of this sort, ended over 0.1 eV lower for 8 of 129 structures and as much higher for 1 (by at most 1.2 eV, or 11% of that one's binding against free atoms). It found 6 forms that the first hadn't, and missed 3. With a denser mesh (and a metal one layer thicker) or a wider sheet, the binding per atom of 12 clusters of four against free atoms moved by at most 0.09 eV (2%). Heaped less flat moved by at most 0.11 eV (10% of its mean size), but for one case whose new search missed the lowest heap, by 2.0 eV.", "note": "Its flat form's atoms differ in height by 2.0 Å, so that form isn't a level layer.", "energies_eV": {"heaped less flat, for the whole cluster (positive if flat is lower)": {"r²SCAN+rVV10": 0.63, "PBEsol": 0.55, "rev-vdW-DF2": 0.6, "HSE06+D3(BJ)": 0.55}, "binding per atom, against lone adatoms": {"r²SCAN+rVV10": 0.43, "PBEsol": 0.58, "rev-vdW-DF2": 0.45, "HSE06+D3(BJ)": 0.5}, "binding of the last atom, against a lone adatom": {"r²SCAN+rVV10": 0.9, "PBEsol": 1.16, "rev-vdW-DF2": 1.0}, "binding per atom, against free atoms": {"r²SCAN+rVV10": 2.22, "PBEsol": 2.2, "rev-vdW-DF2": 2.03, "HSE06+D3(BJ)": 2.25}, "binding against two clusters, of 2 and 2 atoms": {"r²SCAN+rVV10": 0.56, "PBEsol": 0.65, "rev-vdW-DF2": 0.37, "HSE06+D3(BJ)": 0.55}}, "agreement_on_the_sign": {"heaped less flat, for the whole cluster (positive if flat is lower)": "all 4 methods agree", "binding per atom, against lone adatoms": "all 4 methods agree"}, "structures_in_r²SCAN+rVV10": {"surface_cell_ang": [[12.58, 0.0], [-6.29, 10.89]], "flat": {"shape": "three-dimensional", "raised_atoms": 0, "distances_between_neighbours_ang": [2.98, 2.98, 3.01, 3.77, 3.77], "each_atom's_nearest_in_the_slab_ang": ["O 2.26, O 2.36, O 2.37", "O 2.53, Al 2.81", "Al 3.18", "O 2.55, Al 2.75"], "heights_over_the_clean_slab's_highest_atom_but_H_ang": [1.62, 2.21, 3.63, 2.34], "largest_move_of_a_slab_atom_but_H_ang": 0.63, "bader_charge_e": 0.9, "atoms'_Hirshfeld_moments_muB": [0.0, 0.0, 0.0, 0.0], "moment_of_the_cell_muB": 0.0, "highest_filled_and_lowest_empty_level_on_the_mesh_from_the_vacuum_eV": [-4.72, -3.05], "binding_within_the_cluster_lifted_off_and_frozen_eV": 4.55, "binding_of_that_frozen_cluster_to_the_slab_eV": 4.32, "distance_to_its_periodic_image_ang": 7.8, "atoms_from_its_middle_ang": ["In 1.20 -1.41 -0.83", "In -2.51 -1.12 -0.24", "In -0.23 0.25 1.18", "In 1.53 2.28 -0.11"], "nearest_slab_atoms_ang": ["O 2.51 -1.91 -2.60", "O -0.02 -2.36 -2.62", "O 0.84 0.07 -2.66", "O -1.92 -0.38 -2.58", "O 1.63 2.71 -2.62", "Al 2.90 3.76 -1.98", "Al -4.22 -2.43 -2.03", "Al 1.07 -1.38 -3.86", "Al -0.67 0.72 -1.93", "O -2.71 -3.02 -2.63", "O -4.50 -0.83 -2.64"]}, "heaped": {"shape": "three-dimensional", "raised_atoms": 1, "distances_between_neighbours_ang": [2.9, 2.92, 3.02, 3.39, 3.55, 3.67], "each_atom's_nearest_in_the_slab_ang": ["Al 2.70, O 2.74", "Al 2.83", "O 2.21, O 2.35, O 2.36", "O 5.15"], "heights_over_the_clean_slab's_highest_atom_but_H_ang": [2.44, 3.3, 1.6, 4.8], "largest_move_of_a_slab_atom_but_H_ang": 0.65, "bader_charge_e": 0.54, "atoms'_Hirshfeld_moments_muB": [0.0, 0.0, 0.0, 0.0], "moment_of_the_cell_muB": 0.0, "highest_filled_and_lowest_empty_level_on_the_mesh_from_the_vacuum_eV": [-4.21, -2.92], "binding_within_the_cluster_lifted_off_and_frozen_eV": 4.73, "binding_of_that_frozen_cluster_to_the_slab_eV": 3.5, "distance_to_its_periodic_image_ang": 9.2, "atoms_from_its_middle_ang": ["In 0.82 1.95 -0.59", "In -1.54 0.28 0.27", "In -0.04 -1.52 -1.44", "In 0.76 -0.71 1.76"], "nearest_slab_atoms_ang": ["O 1.20 -2.02 -3.19", "O -0.49 -0.05 -3.22", "O -1.32 -2.46 -3.18", "Al 1.58 3.65 -2.54", "O 0.31 2.62 -3.19", "Al -2.04 0.61 -2.50", "Al -0.25 -1.48 -4.44", "O 2.17 0.63 -3.18"]}}, "states_in_HSE06+D3(BJ)": {"flat": {"moment_of_the_cell_muB": 0.0, "highest_filled_and_lowest_empty_level_on_the_mesh_from_the_vacuum_eV": [-4.81, -2.76]}, "heaped": {"moment_of_the_cell_muB": 0.0, "highest_filled_and_lowest_empty_level_on_the_mesh_from_the_vacuum_eV": [-4.35, -2.64]}, "clean slab": {"band_edges_from_the_vacuum_on_a_3x3_mesh_through_Gamma_eV": [-7.36, -1.19]}, "D3's_part_of_heaped_less_flat_which_can_jump_with_coordination_eV": 0.22}, "lone_adatom": {"binding_against_the_free_atom_eV": {"r²SCAN+rVV10": 1.79, "PBEsol": 1.63, "rev-vdW-DF2": 1.59, "HSE06+D3(BJ)": 1.74}, "in_r²SCAN+rVV10": {"each_atom's_nearest_in_the_slab_ang": ["O 2.40, O 2.55, O 2.74"], "heights_over_the_clean_slab's_highest_atom_but_H_ang": [1.92], "largest_move_of_a_slab_atom_but_H_ang": 0.55, "bader_charge_e": 0.52, "atoms'_Hirshfeld_moments_muB": [0.3], "moment_of_the_cell_muB": 1.0, "highest_filled_and_lowest_empty_level_on_the_mesh_from_the_vacuum_eV": [-3.93, -2.19]}}, "free_atom's_unpaired_electrons": {"r²SCAN+rVV10": 1.0, "PBEsol": 1.0, "rev-vdW-DF2": 1.0, "HSE06+D3(BJ)": 1.0}, "clean_slab_in_r²SCAN+rVV10": {"band_edges_from_the_vacuum_on_a_3x3_mesh_through_Gamma_eV": [-6.64, -1.28]}, "other_runs": "Those of the lone adatom, the clean slab and the other references are in this pair's record of two atoms, and each smaller cluster's in its own.", "run_times": ["relaxations with a learned potential, and not DFT, 5 runs (144 atoms): 1 to 25 s each on one shared H100.", "search for a cluster's structures on the learned potential PET-MAD-S v1.6.0 (144 atoms): 677 s on 8 vCPUs (Intel Xeon).", "search for a cluster's structures on the learned potential PET-OMat-S v1.0.0 (144 atoms): 925 s on 8 vCPUs (Intel Xeon).", "r²SCAN+rVV10 points of a first look at a cluster, in the DFT code, 6 runs (144 atoms): 97 to 423 s each on 8 vCPUs (AMD EPYC, Intel Xeon).", "r²SCAN+rVV10 points of a first look at a cluster (first steps chosen on PET-MAD-S v1.6.0, corrected to them), in the DFT code, 6 runs (144 atoms): 100 to 340 s each on 8 vCPUs (AMD EPYC, Intel Xeon).", "r²SCAN+rVV10 points of a first look at a cluster (first steps chosen on PET-OMat-S v1.0.0, corrected to them), in the DFT code, 7 runs (144 atoms): 114 to 367 s each on 8 vCPUs (AMD EPYC, AMD EPYC 9755, Intel Xeon).", "r²SCAN+rVV10 points that relax a cluster (first steps chosen on PET-MAD-S v1.6.0, corrected to them), in the DFT code, 3 runs (144 atoms): 35 to 103 s each on 8 vCPUs (AMD EPYC).", "r²SCAN+rVV10 points that relax a cluster (first steps chosen on PET-OMat-S v1.0.0, corrected to them), in the DFT code, 4 runs (144 atoms): 96 to 214 s each on 8 vCPUs (AMD EPYC, Intel Xeon).", "r²SCAN+rVV10 points that relax a cluster, in the DFT code (144 atoms): 40 s on 8 vCPUs (AMD EPYC).", "r²SCAN+rVV10 points that relax a cluster, with the search for lower states (first steps chosen on PET-MAD-S v1.6.0, corrected to them), in the DFT code (144 atoms): 400 s on 16 vCPUs (AMD EPYC).", "r²SCAN+rVV10 points that relax a cluster, with the search for lower states, in the DFT code (144 atoms): 470 s on 16 vCPUs (Intel Xeon).", "r²SCAN+rVV10 points that relax a cluster, with the search for lower states (first steps chosen on PET-OMat-S v1.0.0, corrected to them), in the DFT code (144 atoms): 595 s on 16 vCPUs (Intel Xeon).", "PBEsol points that relax a cluster, with the search for lower states (first steps chosen on PET-MAD-S v1.6.0, corrected to them), in the DFT code (144 atoms): 164 s on 16 vCPUs (AMD EPYC).", "rev-vdW-DF2 points that relax a cluster, with the search for lower states (first steps chosen on PET-MAD-S v1.6.0, corrected to them), in the DFT code (144 atoms): 348 s on 16 vCPUs (Intel Xeon).", "HSE06+D3(BJ) single point of a cluster on its slab, with the search for lower states, in the DFT code, 2 runs (144 atoms): 1,689 to 2,048 s each on 32 vCPUs (AMD EPYC 9755, Intel Xeon).", "r²SCAN+rVV10 single points of a cluster lifted off its slab, with the search for lower states, in the DFT code, 2 runs (4 atoms): 232 to 572 s each on 8 vCPUs (AMD EPYC 9755).", "PBEsol points that relax a cluster, with the search for lower states, in the DFT code (144 atoms): 128 s on 16 vCPUs (AMD EPYC).", "rev-vdW-DF2 points that relax a cluster, with the search for lower states, in the DFT code (144 atoms): 137 s on 16 vCPUs (AMD EPYC)."]}